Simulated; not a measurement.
{"formula": "Pa3UO8", "space_group": "R-3m", "property": "band gap", "method": {"name": "HSE06, without phonons or spin–orbit coupling", "program": "dft", "known_error": "In our tests HSE06 and r²SCAN disagreed on which magnets are half-metals, as on Co₂MnSi and Co₂FeSi, and we have no test of one spin's gap against measurement."}, "notes": ["HSE06 exaggerates a metal's splitting of the spins, and can make a half-metal of one that really has no such gap, or no moments.", "The calculation keeps the crystal's symmetry, so it could miss a gap that needs orbitals or charges to order, or atoms to pair.", "The remaining notes are on the crystal's structure and ground state.", "One compound that might be among its lowest competing phases, Pa₂U₃O₁₀ (structure by analogy, space group C2/m, with 15 atoms in its primitive cell), went uncalculated, so the energy above the hull may be too low.", "Few compounds of Pa have been made, so a missing competing phase is likelier than usual.", "A partly filled 5f shell has several states in r²SCAN, and a calculation can end in one that is up to 0.1 eV per atom above the lowest, with another gap and another ranking of the magnetic orders.", "The ground state's moments on protactinium and uranium are the spins alone, without the orbital moments that spin–orbit coupling brings. The real moments on protactinium and uranium, and their order, may be quite different, or they may vanish.", "r²SCAN can give a metal moments that are too large, or that the real one lacks, and can choose the wrong order."], "caution": "Some of these results are doubtful; see the notes after them.", "values": {"band_gap_eV": 0.0, "gap_of_one_spin_eV": 5.86}, "structure": {"cell": {"a": 3.873, "c": 37.808}, "sites": [["Pa", "3a", 0, 0, 0], ["Pa", "6c", 0, 0, 0.2496], ["U", "3b", 0, 0, 0.5], ["O", "6c", 0, 0, 0.0623], ["O", "6c", 0, 0, 0.1897], ["O", "6c", 0, 0, 0.3123], ["O", "6c", 0, 0, 0.4348]], "relaxed_in": "r²SCAN", "starting_structure": "a guess, made by putting other elements into another crystal's structure, and relaxing or resizing it with learned potentials"}, "ground_state": {"method": "r²SCAN", "program": "dft", "energy_above_hull_meV_per_atom": 3, "band_gap_eV": 0.0, "band_gap_with_spin_orbit_eV": 0.0, "magnetic_order": "ferromagnetic", "kind_of_order_is_decided_in_this_method": false}, "notes_on_the_results": {"notes": ["It is a half-metal in HSE06: the minority spin has a gap of 5.86 eV, with the Fermi level about 4.8 eV above the gap's lower edge.", "HSE06's state is the lower of two that were found with the d or f orbitals filled differently, by 29 meV per atom.", "In r²SCAN it is a half-metal too.", "The remaining notes are on the crystal's structure and ground state.", "The magnetic order is undecided, since the lowest states are too close to rank with confidence.", "r²SCAN puts the filled 5f levels of protactinium and uranium too high and the empty ones too low, which can close a gap, and then makes its magnetic order unreliable. Such salts are usually insulators, so the real crystal may well have a gap.", "Spin–orbit coupling takes the ground state's density of states at the Fermi level from 0.46 to 0.69 per eV per atom. So large a change may come from a sharp peak, and is then unreliable."]}, "run_times": {"this_property": ["HSE06 single point with band energies, 2 runs (12 atoms, 98 k-points, bands at 8 k-points, spin-polarised): 7.7 to 27 min each on 16 vCPUs (Intel Xeon).", "PBEsol+U single point, 7 runs (12 atoms, 16 k-points, spin-polarised): 14 s to 3.2 min each on 4 vCPUs (Intel Xeon), summing to 14 min.", "PBEsol+U search for the lowest filling of the orbitals (12 atoms, 16 k-points, spin-polarised, light settings): 4.2 min on 4 vCPUs (Intel Xeon).", "HSE06 single point with band energies, with its SCF unconverged, 4 runs (12 atoms, 98 k-points, bands at 8 k-points, spin-polarised): 2.0 to 3.4 min each on 16 vCPUs (Intel Xeon), summing to 11 min.", "Together these used 14 vCPU-hours."]}}